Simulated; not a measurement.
{"series": "Wet etching by water, helped by NH₃, with 3 further water molecules: Si(OH)₃ bound to SiH₃ through a bridge", "what_changes": "the bridge", "about": "These values are gathered from the members' own records, and the series may have further members that aren't given here. A pair of members is compared in the methods that have both. The methods disagree on it if two put it in opposite orders, each by more than any stated margin, and it's otherwise too close to tell if one is within that margin. Signs are counted likewise. A percentage is null where the mean size is within the margin. Agreement between methods doesn't show that they're right.", "quantities": [{"quantity": "the free-energy barrier at 25 °C, in kJ/mol, as the largest rise from the separate reactants, their complex or an intermediate", "methods_and_checks": ["Each cluster is a free molecule, whose name gives the bond that breaks after a dash, or as atoms 1 and 2 of its SMILES, and one step's rate isn't a film's etch rate. The functionals' values are def2-TZVPD single points by PySCF 2.15.1, in SMD water unless another continuum is named, on B3LYP-D4's structures, which a learned potential proposed, and with B3LYP-D4's vibrations. Any CCSD(T) is Psi4 1.11's DLPNO, with MP2's correction to the basis limit and ωB97M-V's solvation. The separate reactants are the cluster alone, and the etchant with its waters, each at 1 mol/L but for water, which is pure. Every method's barrier is along the path whose top is the lowest found by ωB97M-V, though it may start from a minimum beside that path, and every method's highest free energy is on that same path, which needn't be the lowest by the other methods. These calculations missed their check against measurements. ωB97M-V's barriers are 13 kJ/mol (17%) off on average for molecules in water, and order 49 of 53 clearly different pairs rightly, but its differences are about as far off as the measured ones are large. Against films' etch rates it's 27 kJ/mol (30%) off for Si, Ge and their compounds, and 44 (54%) too low for metals' oxides. It orders only 24 of 35 clear pairs of films rightly, and wrongly makes nitride faster than silica in dilute HF, and Ge slower than Si in H₂O₂.", "Water's own path also runs in such a bath, so a barrier above water's doesn't mean that this etchant slows the step."], "members": [{"member": "Si(OH)₃–OSiH₃", "note": "Associative.", "ωB97M-V": 62.6, "PBE0-D3(BJ)": 59.0, "r²SCAN-D4": 53.2, "LC-ωPBE-D3(BJ)": 64.7, "ωB97M-V in C-PCM": 68.3}, {"member": "Si(OH)₃–NHSiH₃", "note": "Associative.", "ωB97M-V": 59.1, "PBE0-D3(BJ)": 60.3, "r²SCAN-D4": 55.6, "LC-ωPBE-D3(BJ)": 61.7, "ωB97M-V in C-PCM": 68.6}, {"member": "Si(OH)₃–N(SiH₃)₂", "note": "Associative.", "ωB97M-V": 75.0, "PBE0-D3(BJ)": 70.4, "r²SCAN-D4": 61.0, "LC-ωPBE-D3(BJ)": 71.1, "ωB97M-V in C-PCM": 80.0}, {"member": "Si(OH)₃–CH₂SiH₃", "note": "Associative.", "ωB97M-V": 134.7, "PBE0-D3(BJ)": 131.9, "r²SCAN-D4": 126.2, "LC-ωPBE-D3(BJ)": 147.2, "ωB97M-V in C-PCM": 135.5}], "agreement": {"margin": 4.0, "all methods": {"on_each_member's_sign": {"agree": 4, "disagree": 0}, "on_each_pair's_order": {"agree": 5, "disagree": 0, "too_close_to_tell": 1}}, "PBE0-D3(BJ) against ωB97M-V": {"on_each_member's_sign": {"agree": 4, "disagree": 0}, "on_each_pair's_order": {"agree": 5, "disagree": 0, "too_close_to_tell": 1}, "mean_difference": -2.45, "mean_absolute_difference_as_percent_of_the_mean_size": 3.7, "mean_absolute_difference_in_changes_between_members_as_percent_of_their_mean_size": 7.6}, "r²SCAN-D4 against ωB97M-V": {"on_each_member's_sign": {"agree": 4, "disagree": 0}, "on_each_pair's_order": {"agree": 5, "disagree": 0, "too_close_to_tell": 1}, "mean_difference": -8.85, "mean_absolute_difference_as_percent_of_the_mean_size": 10.7, "mean_absolute_difference_in_changes_between_members_as_percent_of_their_mean_size": 13.5}, "LC-ωPBE-D3(BJ) against ωB97M-V": {"on_each_member's_sign": {"agree": 4, "disagree": 0}, "on_each_pair's_order": {"agree": 5, "disagree": 0, "too_close_to_tell": 1}, "mean_difference": 3.32, "mean_absolute_difference_as_percent_of_the_mean_size": 6.4, "mean_absolute_difference_in_changes_between_members_as_percent_of_their_mean_size": 20.8}, "ωB97M-V in C-PCM against ωB97M-V": {"on_each_member's_sign": {"agree": 4, "disagree": 0}, "on_each_pair's_order": {"agree": 5, "disagree": 0, "too_close_to_tell": 1}, "mean_difference": 5.25, "mean_absolute_difference_as_percent_of_the_mean_size": 6.3, "mean_absolute_difference_in_changes_between_members_as_percent_of_their_mean_size": 11.2}}}, {"quantity": "the path's highest free energy above the separate reactants at 25 °C, in kJ/mol", "methods_and_checks": ["Each cluster is a free molecule, whose name gives the bond that breaks after a dash, or as atoms 1 and 2 of its SMILES, and one step's rate isn't a film's etch rate. The functionals' values are def2-TZVPD single points by PySCF 2.15.1, in SMD water unless another continuum is named, on B3LYP-D4's structures, which a learned potential proposed, and with B3LYP-D4's vibrations. Any CCSD(T) is Psi4 1.11's DLPNO, with MP2's correction to the basis limit and ωB97M-V's solvation. The separate reactants are the cluster alone, and the etchant with its waters, each at 1 mol/L but for water, which is pure. Every method's barrier is along the path whose top is the lowest found by ωB97M-V, though it may start from a minimum beside that path, and every method's highest free energy is on that same path, which needn't be the lowest by the other methods. These calculations missed their check against measurements. ωB97M-V's barriers are 13 kJ/mol (17%) off on average for molecules in water, and order 49 of 53 clearly different pairs rightly, but its differences are about as far off as the measured ones are large. Against films' etch rates it's 27 kJ/mol (30%) off for Si, Ge and their compounds, and 44 (54%) too low for metals' oxides. It orders only 24 of 35 clear pairs of films rightly, and wrongly makes nitride faster than silica in dilute HF, and Ge slower than Si in H₂O₂.", "Water's own path also runs in such a bath, so a barrier above water's doesn't mean that this etchant slows the step."], "members": [{"member": "Si(OH)₃–OSiH₃", "ωB97M-V": 62.6, "PBE0-D3(BJ)": 59.0, "r²SCAN-D4": 53.2, "LC-ωPBE-D3(BJ)": 64.7, "ωB97M-V in C-PCM": 68.3}, {"member": "Si(OH)₃–NHSiH₃", "ωB97M-V": 59.1, "PBE0-D3(BJ)": 60.3, "r²SCAN-D4": 55.6, "LC-ωPBE-D3(BJ)": 61.7, "ωB97M-V in C-PCM": 68.6}, {"member": "Si(OH)₃–N(SiH₃)₂", "ωB97M-V": 75.0, "PBE0-D3(BJ)": 70.4, "r²SCAN-D4": 59.6, "LC-ωPBE-D3(BJ)": 71.1, "ωB97M-V in C-PCM": 80.0}, {"member": "Si(OH)₃–CH₂SiH₃", "ωB97M-V": 134.7, "PBE0-D3(BJ)": 131.9, "r²SCAN-D4": 126.2, "LC-ωPBE-D3(BJ)": 147.2, "ωB97M-V in C-PCM": 135.5}], "agreement": {"margin": 4.0, "all methods": {"on_each_member's_sign": {"agree": 4, "disagree": 0}, "on_each_pair's_order": {"agree": 4, "disagree": 0, "too_close_to_tell": 2}}, "PBE0-D3(BJ) against ωB97M-V": {"on_each_member's_sign": {"agree": 4, "disagree": 0}, "on_each_pair's_order": {"agree": 5, "disagree": 0, "too_close_to_tell": 1}, "mean_difference": -2.45, "mean_absolute_difference_as_percent_of_the_mean_size": 3.7, "mean_absolute_difference_in_changes_between_members_as_percent_of_their_mean_size": 7.6}, "r²SCAN-D4 against ωB97M-V": {"on_each_member's_sign": {"agree": 4, "disagree": 0}, "on_each_pair's_order": {"agree": 4, "disagree": 0, "too_close_to_tell": 2}, "mean_difference": -9.2, "mean_absolute_difference_as_percent_of_the_mean_size": 11.1, "mean_absolute_difference_in_changes_between_members_as_percent_of_their_mean_size": 15.3}, "LC-ωPBE-D3(BJ) against ωB97M-V": {"on_each_member's_sign": {"agree": 4, "disagree": 0}, "on_each_pair's_order": {"agree": 5, "disagree": 0, "too_close_to_tell": 1}, "mean_difference": 3.32, "mean_absolute_difference_as_percent_of_the_mean_size": 6.4, "mean_absolute_difference_in_changes_between_members_as_percent_of_their_mean_size": 20.8}, "ωB97M-V in C-PCM against ωB97M-V": {"on_each_member's_sign": {"agree": 4, "disagree": 0}, "on_each_pair's_order": {"agree": 5, "disagree": 0, "too_close_to_tell": 1}, "mean_difference": 5.25, "mean_absolute_difference_as_percent_of_the_mean_size": 6.3, "mean_absolute_difference_in_changes_between_members_as_percent_of_their_mean_size": 11.2}}}]}